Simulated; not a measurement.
{"material": "amorphous As₂₉Ge₇Te₆₄", "family": "chalcogenide glasses", "design": {"Ge": 7, "As": 29, "Sb": 0, "Si": 0, "Ga": 0, "chalcogens": {"Te": 100}}, "nominal_atomic_percent": {"As": 29, "Ge": 7, "Te": 64.0}, "method": "One small cell of this glass, which a learned potential quenched from the melt. r²SCAN-D3 in the DFT code relaxed the atoms without spin, in a cell whose volume the potential had set, and HSE06 was run on the result. A gap lies between a cell's highest filled and lowest empty levels at Γ. The gap without tail states leaves about four orbitals per hundred atoms out of each band. The formation energy is from the elements' crystals, with no correction. The quench is many orders of magnitude faster than any real melt's, and the glass has no hydrogen or pores, so a deposited film may be denser or lighter. This composition may crystallise or unmix when it is really melted. In tests r²SCAN-D3 lowered the potential's resting cells by 20 to 75 meV/atom, so the potential's structures are approximate.", "check_against_measurements": "None of these values has been checked against measurements.", "atoms_in_the_cell": {"As": 24, "Ge": 6, "Te": 53}, "shows_crystalline_order": false, "formation_energy_ev_per_atom": 0.087, "r2scan_gap_ev": 0.83, "r2scan_gap_without_tail_states_ev": 1.109, "hse06_gap_ev": 1.18, "hse06_gap_without_tail_states_ev": 1.451, "relaxation": {"converged": true, "steps": 36, "energy_change_ev": -3.263, "largest_force_left_ev_per_angstrom": 0.05}, "structure_from_the_learned_potential": {"cubic_cell_side_angstrom": 14.055, "positions_angstrom": {"As": [[9.517, 11.66, 6.672], [9.078, 12.185, 0.649], [11.838, 7.935, 6.456], [9.003, 5.75, 8.277], [10.836, 2.484, 2.074], [3.145, 5.983, 3.352], [6.055, 11.209, 6.754], [9.918, 5.865, 12.833], [3.748, 8.179, 2.271], [4.773, 3.929, 0.451], [7.681, 7.433, 3.113], [11.699, 7.57, 10.159], [13.988, 2.989, 3.903], [12.971, 10.172, 6.847], [11.723, 2.723, 5.006], [1.476, 11.546, 1.341], [4.141, 13.897, 8.318], [0.859, 6.233, 4.346], [11.205, 11.039, 8.362], [12.258, 13.269, 8.933], [10.098, 8.04, 8.242], [2.643, 8.413, 13.341], [8.057, 8.368, 0.792], [11.861, 0.194, 1.883]], "Ge": [[1.873, 9.655, 2.938], [0.313, 8.902, 12.743], [3.626, 1.575, 11.749], [7.59, 5.708, 12.016], [4.185, 3.232, 6.354], [1.922, 0.969, 8.515]], "Te": [[8.127, 0.26, 1.925], [7.05, 3.192, 11.575], [12.986, 3.965, 1.694], [4.461, 3.88, 10.808], [10.868, 5.032, 10.477], [1.161, 1.442, 10.937], [2.351, 10.457, 5.396], [9.66, 2.436, 13.695], [4.88, 13.558, 10.821], [1.688, 3.15, 7.109], [7.509, 5.135, 5.894], [1.346, 5.453, 11.139], [4.378, 2.176, 3.96], [12.294, 2.819, 7.62], [2.398, 4.906, 1.1], [5.808, 1.778, 7.769], [13.507, 6.484, 7.884], [11.939, 2.175, 12.141], [12.957, 12.152, 11.238], [10.833, 13.464, 5.286], [13.779, 8.163, 2.982], [5.41, 8.813, 4.17], [6.098, 3.99, 2.774], [13.505, 6.436, 12.9], [0.391, 13.181, 7.471], [4.588, 12.427, 2.751], [13.236, 10.528, 0.413], [10.839, 5.235, 4.908], [0.021, 0.436, 3.287], [8.499, 11.015, 10.67], [7.714, 12.715, 8.356], [9.013, 13.233, 12.253], [4.918, 5.716, 6.612], [9.228, 9.156, 4.337], [5.51, 9.782, 10.742], [0.178, 9.889, 10.301], [7.548, 8.985, 6.667], [3.163, 10.952, 13.431], [9.858, 5.711, 2.364], [6.104, 6.936, 13.792], [13.429, 0.546, 13.856], [6.992, 12.927, 4.079], [2.995, 13.188, 4.922], [3.184, 7.622, 10.865], [1.724, 7.466, 6.515], [3.91, 1.402, 0.268], [6.896, 10.711, 0.612], [7.171, 6.935, 9.742], [12.34, 11.11, 4.475], [4.23, 10.059, 8.319], [10.14, 8.446, 12.199], [9.691, 2.105, 8.271], [8.828, 1.623, 5.702]]}}, "structure_relaxed_by_dft": {"cubic_cell_side_angstrom": 14.055, "positions_angstrom": {"As": [[10.437, 11.713, 5.751], [8.894, 12.09, 0.276], [11.746, 8.137, 6.455], [9.235, 5.893, 8.233], [10.793, 2.08, 1.93], [3.902, 6.35, 3.384], [6.63, 11.579, 6.73], [10.207, 5.499, 12.806], [3.973, 8.476, 2.15], [4.914, 3.678, 0.726], [7.441, 7.648, 2.825], [11.837, 7.405, 10.067], [13.18, 3.449, 4.171], [13.146, 10.121, 6.962], [10.833, 3.234, 4.951], [0.898, 11.263, 1.38], [4.573, 0.118, 8.638], [1.644, 5.969, 4.377], [11.288, 11.414, 8.049], [12.731, 13.204, 8.981], [10.193, 8.27, 8.369], [2.674, 8.775, 13.158], [8.091, 8.336, 0.535], [12.182, 0.003, 2.166]], "Ge": [[1.782, 9.406, 2.806], [0.288, 8.489, 12.692], [3.508, 1.799, 12.024], [7.874, 5.325, 11.99], [4.055, 3.583, 6.63], [2.174, 0.85, 8.748]], "Te": [[7.635, 0.182, 1.182], [7.012, 2.938, 11.794], [12.681, 3.847, 1.639], [3.878, 4.324, 11.297], [11.146, 4.424, 10.585], [1.229, 0.913, 11.152], [2.085, 10.221, 5.315], [9.983, 1.989, 13.505], [5.004, 13.865, 11.168], [1.612, 3.069, 7.432], [7.613, 5.663, 6.033], [1.198, 4.945, 10.632], [3.767, 2.441, 4.322], [11.658, 2.663, 7.399], [2.854, 5.249, 1.266], [5.688, 2.508, 8.366], [13.284, 6.151, 7.34], [12.513, 2.192, 12.367], [12.91, 11.828, 11.237], [9.946, 0.071, 4.878], [0.063, 7.463, 2.935], [5.426, 9.984, 3.764], [6.093, 3.282, 3.057], [13.972, 5.924, 12.862], [1.021, 12.749, 7.829], [4.492, 12.402, 2.725], [12.931, 9.878, 0.329], [10.552, 5.884, 4.496], [13.86, 0.94, 3.974], [8.618, 10.868, 10.458], [8.073, 12.949, 8.461], [9.183, 13.175, 11.942], [4.927, 6.05, 6.891], [9.24, 9.127, 4.017], [5.749, 10.103, 10.889], [13.748, 9.354, 10.168], [7.57, 9.12, 6.314], [2.574, 11.386, 13.449], [8.941, 5.489, 2.244], [6.313, 6.644, 13.68], [13.454, 14.007, 13.942], [7.301, 13.303, 3.72], [2.747, 12.905, 4.87], [3.3, 8.4, 10.685], [1.73, 7.188, 6.748], [3.398, 1.502, 0.544], [6.756, 10.565, 14.047], [7.364, 6.71, 9.846], [12.779, 11.271, 4.641], [4.919, 10.205, 8.154], [10.476, 8.08, 12.223], [9.309, 2.535, 8.895], [7.775, 1.317, 6.552]]}}, "run_times": ["a learned potential's quench at 0.5 K/ps in LAMMPS, 4 melts to a run, 4 runs (400 atoms): 7,585 to 7,648 s each on 4 vCPUs (AMD EPYC).", "a learned potential's quench of 6 small cells in LAMMPS (83 atoms): 212 s on 4 vCPUs (AMD EPYC).", "r²SCAN-D3 relaxation, 6 runs (81 to 83 atoms): 149 to 409 s each on 16 vCPUs (AMD EPYC, Intel Xeon).", "r²SCAN-D3 single point, 6 runs (81 to 83 atoms): 20 to 64 s each on 16 vCPUs (AMD EPYC, Intel Xeon).", "HSE06 single point, 6 runs (81 to 83 atoms): 241 to 657 s each on 16 vCPUs (AMD EPYC, Intel Xeon)."]}